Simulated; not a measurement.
{"formula": "MgRuSi2", "space_group": "Cmcm", "property": "Bader charges", "method": {"name": "r²SCAN, with Bader's analysis of the density", "program": "our DFT code", "known_error": "In our tests on over 100 crystals, our DFT code's and VASP's mean charges of an element differed by 0.01 e in the median, and by about 0.3 e at most, in perchlorates, where our DFT code's match a calculation with all the electrons."}, "notes": ["A Bader charge is not an oxidation state: in a salt it's usually smaller, and in an alloy it also counts how the atoms share the space.", "Our own script averages the atoms' charges, and gives any maximum of the density on a bond between two like atoms of a non-metal or metalloid to those atoms.", "Electrons between the atoms, as in an electride, count as an atom's unless the density has a maximum there."], "structure": {"cell": {"a": 3.131, "b": 9.547, "c": 7.771}, "sites": [["Mg", "4c", 0, 0.046, 0.25], ["Ru", "4c", 0, 0.7742, 0.25], ["Si", "8f", 0, 0.3633, 0.03]], "relaxed_in": "r²SCAN", "starting_structure": "a guess, made by putting other elements into a known structure and scaling its cell"}, "values": {"mean_charges_e": {"Mg": 1.61, "Ru": -1.39, "Si": -0.11}, "mean_basin_volumes_Å3": {"Mg": 5.4, "Ru": 20.1, "Si": 16.3}}, "ground_state": {"method": "r²SCAN", "program": "our DFT code", "energy_above_hull_meV_per_atom": 55, "magnetic_order": "none"}, "run_times": {"this_property": ["Our DFT code, r²SCAN single point with Bader charges (8 atoms, 800 k-points): 38 s on 4 vCPUs (AMD EPYC)."]}}